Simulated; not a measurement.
{"formula": "Mn3Zn10", "space_group": "Fmm2", "property": "magnetic ground state among collinear orders", "method": {"name": "r²SCAN", "program": "dft", "known_error": "On metals of V to Ni other than oxides and halides in our tests, it told rightly whether a magnet has a net moment or is an antiferromagnet in 82 of 96, made strong magnets' net moments 14% too large on average, and gave moments to 13 of 22 that have no magnetic order. Its competing phases and elements may have used any of our builds. Put on one zero, their energies agreed within 0.13 meV per atom in nine of ten, but about one magnetic run in fifty ended in another state."}, "notes": ["The moments are spins alone, and a site's is that within a sphere whose radius is about 0.4 of its atom's shortest bond.", "A label such as Mn1 counts that element's sites, in the structure's order.", "Plain r²SCAN's moments in the antiferromagnetic metals that we tested were about right where the measured ones are large, but 1 to 2 μB too high where those are about 2 μB or less. Plain r²SCAN also gives moments, small or large, to many metals that have no magnetic order."], "caution": "Some of these results are doubtful; see the notes after them.", "structure": {"cell": {"a": 12.68, "b": 12.985, "c": 8.997}, "sites": [["Mn", "8c", 0, 0.1644, 0], ["Mn", "8d", 0.1178, 0, 0.0504], ["Mn", "8d", 0.1785, 0, 0.3473], ["Zn", "4a", 0, 0, 0.5209], ["Zn", "4a", 0, 0, 0.807], ["Zn", "8c", 0, 0.0983, 0.2674], ["Zn", "8c", 0, 0.2, 0.7198], ["Zn", "8d", 0.1828, 0, 0.639], ["Zn", "16e", 0.1213, 0.1724, 0.4785], ["Zn", "16e", 0.177, 0.1797, 0.1681], ["Zn", "16e", 0.1799, 0.1465, 0.8611]], "relaxed_in": "r²SCAN", "starting_structure": "a guess, made by putting other elements into another crystal's structure, and relaxing or resizing it with learned potentials"}, "values": {"magnetic_order": "antiferromagnetic", "kind_of_order_is_decided_in_this_method": true, "net_moment_μB_per_formula_unit": 0.0, "site_moments_μB": {"Mn1": [3.29, -3.29], "Mn2": [3.75, -3.75], "Mn3": [3.4, -3.4]}, "list_of_orders": [{"order": "the ground state's order (spins opposed in all of the Mn1–Mn2 pairs at 2.64 Å, all of the Mn2–Mn3 pairs at 2.78 Å, none at 3.16 Å and all of the Mn1–Mn1 pairs at 5.02 Å)", "energy_meV_per_magnetic_atom": -68}, {"order": "spins opposed in all of the Mn1–Mn2 pairs at 2.64 Å, all of the Mn2–Mn3 pairs at 2.78 Å, all at 3.16 Å and all of the Mn1–Mn1 pairs at 5.02 Å", "energy_meV_per_magnetic_atom": -48}, {"order": "spins opposed in all of the Mn1–Mn2 pairs at 2.64 Å, all of the Mn2–Mn3 pairs at 2.78 Å, all at 3.16 Å and none of the Mn1–Mn1 pairs at 5.02 Å", "energy_meV_per_magnetic_atom": -18.6}, {"order": "parallel spins", "energy_meV_per_magnetic_atom": 0}]}, "ground_state": {"method": "r²SCAN", "program": "dft", "energy_above_hull_meV_per_atom": 44}, "notes_on_the_results": {"notes": ["By their coarse meshes of k-points, the list's energies can be several meV off.", "Spins are opposed in all of the Mn1–Mn2 pairs at 2.64 Å and in all of the Mn2–Mn3 pairs at 2.78 Å.", "This is the lowest state found from 33 collinear starts. The list's distances and energies, per Mn, are from rougher runs with fewer k-points, on one structure close to the final one. With the two compared states relaxed and with the full k-points, this state lies 25 meV per Mn below parallel spins. The list leaves out further states, from −16.4 up."]}}